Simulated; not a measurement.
{"title": "Electromigration barriers: the Si antisite with a vacancy in YSi", "crystal": {"formula": "YSi", "structure": "CrB type", "space group": "Cmcm (63)", "r²SCAN conventional cell's edges in Å, and its angles": [4.285, 10.562, 3.841, 90.0, 90.0, 90.0]}, "method": "Plane-wave PAW DFT in our DFT code, in a periodic cell of 96 sites, at the perfect crystal's lattice at 0 K, with no spin–orbit coupling or zero-point energy. The learned potential PET-MAD proposed the starting structures, and gives none of the values. Structures and vibrations are r²SCAN's, without spin, with 0.25 eV of Gaussian smearing and k-points about 0.23 Å⁻¹ apart. Energies are single points on an interpolated mesh that is three times as fine, extrapolated from 0.15 eV of smearing to none, each with a search for lower electronic and magnetic states at 0.40 Å⁻¹. PBEsol and RPBE take those structures, scaled to their own volumes of the crystal. The smooth cutoff's middle is 360 eV in r²SCAN and 360 eV in the others. Each energy is corrected to zero pressure, by r²SCAN's stress and bulk modulus. The vibrations of form 2, form 3, form 4 and the saddle of hop 19 were run separately, in 22 minutes on an H100, and aren't among its listed runs.", "lab_check": "This method missed its lab check. The main method differed from the measured values of 12 energies of vacancies' formation and migration by 12% on average; 5 elements' activation energies of self-diffusion by 3% on average; 5 elements' diffusion coefficients at high temperatures by a factor of 6.9 on average (all too low); 7 tracers' activation energies in compounds by 27% on average (5 too high); and 4 tracers' diffusion coefficients in compounds by a factor of 110 on average (all too low). Those are in Al, Co, Cu, Mo, MoSi2, Ni2Si, Ni3Al, NiAl, TiAl and W, and we found no firm value for Ru, Rh or Ir. Only the compounds' tracers were outside our limits. Compounds were taken as exactly stoichiometric, though a slight excess of one element can move their energies by more than these misses.", "our_tests": "In r²SCAN, in five or six crystals of high symmetry, cells of over twice the size moved 24 single defects' formation energies by 2% on average (0.13 eV at most), and 10 vacancies' barriers by 2% (0.08 eV). One of those cells' 9 searches for an interstitial missed its lowest form, by 0.2 eV. Denser k-points moved such energies by under 1% on average, and prefactors by up to threefold. A second search, on another potential, repeated 20 of 20 defects' barriers, and VASP's single points differed on 13 by under 1% on average (0.04 eV at most). A search can still miss a lower form or route. ", "about": "As this defect travels it carries 1 Si atom with it and 2 Y atoms the other way. A migration barrier is the highest saddle of the lowest route found on which the defect advances without end, over the lowest form that has the same atoms, which needn't lie on that route. How much it carries depends on its number too, so the activation energy adds its formation energy, with atoms taken from or given to the bulk. That is an effective energy at 300 °C, with the chemical potentials that the bulk's single defects set at the exact composition. Rates are from classical harmonic transition-state theory, with the forms in equilibrium with each other, and are poor for barriers under about 0.15 eV. All methods use r²SCAN's vibrations of all the free atoms, in which any mode under 1.0 THz counts as that, but for a saddle's unstable one. Diffusion is that of a walk on the listed hops. A hop with no prefactor of its own takes that of r²SCAN's limiting one, and a form with no vibrations of its own takes the entropy of r²SCAN's lowest. The walk's count of parallel paths can be threefold off. The temperatures stand for a working chip, an accelerated test and the hottest step in making its wiring, at zero pressure. The current's force isn't calculated here. Lengths are in Å, volumes in Å³, charges in e and moments in μB. Bader charges are rough, and are left out where the program found their basins unstable.", "search": {"about": "The potential tried hops of near atoms of either element into an empty site, and of two in a chain where one alone fell back. The defect had to stay within about 5 Å across, with at most three further misplaced atoms or empty sites. It sought no saddle over 7 eV. r²SCAN screened the likely hops by single points, and refined the lowest routes by climbing-image elastic bands.", "on the potential": {"forms": 140, "elastic bands": 665}, "in r²SCAN": {"single points": 44, "relaxations": 22, "elastic bands": 29}}, "effective formation energy of its lowest form, eV": {"r²SCAN": 4.55, "PBEsol": 4.5, "RPBE": 4.17, "spread": "0.38 eV, or 9% of their mean size"}, "binding energy of form 1 against its parts far apart (Y vacancy and Si on Y's site), in eV, positive if bound": {"r²SCAN": 0.25, "PBEsol": 0.28, "RPBE": 0.25}, "supercell": [[-8.57, -10.5623, 0.0], [8.57, -10.5623, 0.0], [-8.57, 0.0, 11.5222]], "perfect crystal, in r²SCAN": {"Si": {"mean Bader charge": -1.51, "mean Bader volume": 26.7}, "Y": {"mean Bader charge": 1.51, "mean Bader volume": 16.8}}, "forms, with energies over each method's lowest": [{"form": 1, "energy, eV": {"r²SCAN": 0.0, "PBEsol": 0.0, "RPBE": 0.0}, "in r²SCAN": {"parts": [{"part": "Y vacancy", "neighbours": {"Si": "1 at 2.93, 1 at 2.94, 1 at 3.04, 2 at 3.08, 1 at 3.14, 1 at 3.18", "Y": "1 at 3.32, 1 at 3.45, 1 at 3.58, 1 at 3.62, 1 at 3.65, 1 at 3.67"}, "neighbours in the perfect cell": {"Si": "4 at 2.96, 1 at 3.00, 2 at 3.13", "Y": "2 at 3.53, 4 at 3.69"}, "neighbours' mean Bader charges": {"Si": -1.26, "Y": 1.57}}, {"part": "Si on Y's site", "neighbours": {"Si": "1 at 2.48, 1 at 2.49, 1 at 2.56"}, "Bader charge": -0.44, "Bader volume": 24.8}], "the parts' distances from each other, from an antisite's lattice site": [3.84], "other atoms far off any site, with that distance": [["Si", 0.92]], "structure": {"elements, in order": "Si49Y46", "positions": [[-10.7468, -9.8937, 10.5538], [-10.7234, -11.3879, 8.6304], [-6.4569, -9.7478, 6.7393], [-6.4373, -11.3383, 4.817], [-6.4542, -9.7562, 10.5463], [-6.4526, -11.3306, 8.6422], [-4.2475, -4.4936, 6.6942], [-4.2665, -6.0807, 4.7654], [-4.2525, -4.4905, 10.5736], [-4.249, -6.0897, 8.6394], [-4.3267, -15.0672, 6.7486], [-4.272, -16.6084, 4.8393], [-4.3813, -15.0621, 10.5548], [-4.3757, -16.5793, 8.6504], [-2.1438, -9.7416, 2.8536], [-2.152, -11.3772, 0.982], [-2.1433, -9.8111, 6.7265], [-2.143, -11.3959, 4.814], [-2.1445, -9.8137, 10.5614], [-2.143, -11.4101, 8.6451], [0.0057, -4.4532, 2.8835], [0.1354, -6.0356, 1.001], [-8.596, -15.0488, 6.7077], [-0.008, -6.0706, 4.7806], [-8.6043, -15.0489, 10.5728], [-8.6041, -16.6451, 8.6382], [-6.43, -9.7547, 2.8882], [-6.4256, -11.3403, 0.9611], [0.0068, -15.0478, 2.9068], [-0.0166, -16.6432, 0.9831], [-8.5222, -4.4633, 6.7085], [-0.0061, -16.5998, 4.831], [-8.3986, -4.4174, 10.5497], [-8.3753, -6.0038, 8.5793], [2.135, -9.7558, 2.8702], [2.1261, -11.3379, 0.9495], [2.1668, -9.7437, 6.7281], [2.1466, -11.3376, 4.7978], [-14.9781, -9.7533, 10.5508], [-6.412, -0.7685, 8.6355], [-4.2822, -15.0532, 2.9174], [-4.2639, -16.6473, 0.9828], [-4.2884, -4.486, 2.8414], [-4.3203, -6.0526, 0.9354], [-2.1436, -20.3303, 2.8903], [6.4278, -11.4209, 0.9476], [-10.7178, -9.8403, 6.7351], [-10.7142, -11.368, 4.7913], [-9.8225, -6.5409, 10.5143], [-10.715, -14.3778, 8.6348], [-6.3488, -6.7662, 6.7102], [-6.442, -14.3466, 4.8103], [-6.3776, -6.7493, 10.5624], [-6.4976, -14.3399, 8.6387], [-4.2818, -1.4842, 6.7105], [-4.2784, -9.0889, 4.8063], [-12.8629, -12.0562, 10.5662], [-4.2745, -9.0979, 8.6416], [-4.2922, -12.0756, 6.7348], [-4.2676, -19.6241, 4.8057], [-4.2971, -12.0798, 10.5545], [-2.1378, -6.7605, 2.8539], [-2.1432, -14.3667, 0.9859], [-2.1416, -6.7849, 6.6977], [-2.1418, -14.4268, 4.8589], [-10.7109, -17.3505, 10.5749], [-2.1182, -14.6695, 8.7063], [-8.567, -12.0341, 2.8805], [-0.0489, -9.0096, 0.8878], [-8.5814, -12.0381, 6.7205], [-0.0077, -9.0831, 4.8066], [-8.5912, -12.0348, 10.5625], [-0.0121, -9.0935, 8.6386], [-6.4344, -6.7604, 2.8836], [2.1929, -3.7811, 0.9881], [-0.0038, -12.033, 2.8871], [-0.0071, -19.6525, 0.9585], [0.0087, -12.0594, 6.7246], [-8.5958, -9.0483, 4.8228], [-8.5613, -1.4981, 10.5513], [-8.6687, -8.9545, 8.6834], [2.1643, -6.7706, 2.8933], [2.1037, -14.3453, 0.9634], [-6.4855, -17.3162, 6.7258], [-6.3996, -3.7851, 4.7942], [-6.4954, -17.3179, 10.5568], [-6.3375, -3.7708, 8.6097], [-4.2886, -12.0418, 2.8991], [4.2888, -9.0941, 0.9539], [4.2803, -12.0463, 2.8619], [-4.2764, -9.062, 0.953], [-2.1418, -17.3305, 2.8954], [-2.1209, -3.9531, 0.841], [-4.2279, -19.5705, 8.6443], [-2.1414, -3.7963, 4.7717]]}}}, {"form": 2, "energy, eV": {"r²SCAN": 0.04, "PBEsol": 0.1, "RPBE": 0.09}, "in r²SCAN": {"parts": ["Y vacancy", "Y vacancy", {"part": "Si interstitial", "neighbours": {"Si": "2 at 2.34", "Y": "2 at 2.88, 1 at 3.10"}}], "the parts' distances from each other": [3.84, 1.93, 1.93], "its vibrations' entropy over form 1's, with thermal expansion, in k": -0.5, "its share of these defects at 300 °C": 0.04}}, {"form": 3, "energy, eV": {"r²SCAN": 0.04, "PBEsol": 0.09, "RPBE": 0.07}, "in r²SCAN": {"parts": ["Y vacancy", "Si on Y's site"], "the parts' distances from each other, from an antisite's lattice site": [4.29], "other atoms far off any site, with that distance": [["Si", 0.95]], "its vibrations' entropy over form 1's, with thermal expansion, in k": 0.6, "its share of these defects at 300 °C": 0.25}}, {"form": 4, "energy, eV": {"r²SCAN": 0.11, "PBEsol": 0.15, "RPBE": 0.12}, "in r²SCAN": {"parts": ["Y vacancy", "Si on Y's site"], "the parts' distances from each other, from an antisite's lattice site": [3.84], "other atoms far off any site, with that distance": [["Si", 0.93]], "its vibrations' entropy over form 1's, with thermal expansion, in k": 1.0, "its share of these defects at 300 °C": 0.09}}, {"form": 5, "energy, eV": {"r²SCAN": 0.13, "PBEsol": 0.18, "RPBE": 0.15}, "in r²SCAN": {"parts": ["Y vacancy", "Si on Y's site"], "the parts' distances from each other, from an antisite's lattice site": [5.7], "other atoms far off any site, with that distance": [["Si", 1.04]]}}, {"form": 6, "energy, eV": {"r²SCAN": 0.31, "PBEsol": 0.29, "RPBE": 0.32}, "in r²SCAN": {"parts": ["Y vacancy", "Y vacancy", {"part": "Si interstitial", "neighbours": {"Si": "2 at 2.47", "Y": "2 at 3.12"}}], "the parts' distances from each other": [3.69, 1.84, 1.85]}}, {"form": 7, "energy, eV": {"r²SCAN": 0.35, "PBEsol": 0.3, "RPBE": 0.29}, "in r²SCAN": {"parts": ["Y vacancy", "Si on Y's site"], "the parts' distances from each other, from an antisite's lattice site": [3.69], "other atoms far off any site, with that distance": [["Si", 0.84]]}}, {"form": 8, "energy, eV": {"r²SCAN": 0.36, "PBEsol": 0.27, "RPBE": 0.3}, "in r²SCAN": {"parts": ["Y vacancy", "Si on Y's site"], "the parts' distances from each other, from an antisite's lattice site": [3.69], "other atoms far off any site, with that distance": [["Si", 0.94]]}}, {"form": 9, "energy, eV": {"r²SCAN": 0.46, "PBEsol": 0.45, "RPBE": 0.43}, "in r²SCAN": {"parts": ["Y vacancy", "Si on Y's site"], "the parts' distances from each other, from an antisite's lattice site": [3.53], "other atoms far off any site, with that distance": [["Si", 0.95]]}}, {"form": 10, "energy, eV": {"r²SCAN": 0.48, "PBEsol": 0.43, "RPBE": 0.42}, "in r²SCAN": {"parts": ["Y vacancy", "Si on Y's site"], "the parts' distances from each other, from an antisite's lattice site": [3.53], "other atoms far off any site, with that distance": [["Si", 0.88]]}}, {"form": 11, "energy, eV": {"r²SCAN": 0.62, "PBEsol": 0.43, "RPBE": 0.48}, "in r²SCAN": {"parts": ["Y vacancy", "Si on Y's site"], "the parts' distances from each other, from an antisite's lattice site": [3.53], "other atoms far off any site, with that distance": [["Si", 0.92]]}}, {"form": 12, "energy, eV": {"r²SCAN": 0.82, "PBEsol": 0.87, "RPBE": 0.79}, "in r²SCAN": {"parts": ["Y vacancy", "Si on Y's site"], "the parts' distances from each other, from an antisite's lattice site": [3.84], "other atoms far off any site, with that distance": [["Si", 1.59], ["Si", 0.97]]}}, {"form": 13, "energy, eV": {"r²SCAN": 0.89, "PBEsol": 0.85, "RPBE": 0.85}, "in r²SCAN": {"parts": ["Y vacancy", "Si on Y's site"], "the parts' distances from each other, from an antisite's lattice site": [3.84], "other atoms far off any site, with that distance": [["Si", 1.38], ["Si", 1.01]]}}, {"form": 14, "energy, eV": {"r²SCAN": 1.16, "PBEsol": 1.08, "RPBE": 1.05}, "in r²SCAN": {"parts": ["Y vacancy", "Si on Y's site"], "the parts' distances from each other, from an antisite's lattice site": [3.53], "other atoms far off any site, with that distance": [["Si", 1.5], ["Si", 0.94]]}}], "hops, with energies likewise": [{"hop": 1, "from form": 4, "to form": 1, "moves": ["Si goes 1.46 Å along about ⟨211⟩"], "saddle, eV": {"r²SCAN": 0.33, "PBEsol": 0.18, "RPBE": 0.22}}, {"hop": 2, "from form": 1, "to form": 2, "moves": ["Si goes 2.12 Å"], "saddle, eV": {"r²SCAN": 0.41, "PBEsol": 0.28, "RPBE": 0.3}, "note": "To within 0.15 Å, its saddle is also that of this hop in another orientation, and they share its rate in the diffusion."}, {"hop": 3, "from form": 2, "to form": 4, "moves": ["Si goes 2.24 Å"], "saddle, eV": {"r²SCAN": 0.46, "PBEsol": 0.34, "RPBE": 0.38}}, {"hop": 4, "from form": 8, "to form": 6, "moves": ["Si goes 2.07 Å"], "saddle, eV": {"r²SCAN": 0.42, "PBEsol": 0.4, "RPBE": 0.38}}, {"hop": 5, "from form": 7, "to form": 6, "moves": ["Si goes 1.76 Å, from Y's site to off the sites"], "saddle, eV": {"r²SCAN": 0.58, "PBEsol": 0.42, "RPBE": 0.46}}, {"hop": 6, "from form": 11, "to form": 10, "moves": ["Si goes 1.14 Å"], "saddle, eV": {"r²SCAN": 0.63, "PBEsol": 0.45, "RPBE": 0.49}}, {"hop": 7, "from form": 11, "to form": 9, "moves": ["Si goes 1.75 Å along about ⟨01-1⟩"], "saddle, eV": {"r²SCAN": 0.82, "PBEsol": 0.61, "RPBE": 0.65}}, {"hop": 8, "from form": 12, "to form": 4, "moves": ["Si goes 1.67 Å, from off the sites to Si's site"], "saddle, eV": {"r²SCAN": 0.83, "PBEsol": 0.87, "RPBE": 0.79}}, {"hop": 9, "from form": 11, "to form": 11, "moves": ["Si goes 1.71 Å"], "saddle, eV": {"r²SCAN": 0.85, "PBEsol": 0.67, "RPBE": 0.75}, "note": "To within 0.15 Å, its saddle is also that of hop 10, and they share its rate in the diffusion."}, {"hop": 10, "from form": 11, "to form": 10, "moves": ["Si goes 2.59 Å along about ⟨11-2⟩"], "saddle, eV": {"r²SCAN": 0.85, "PBEsol": 0.67, "RPBE": 0.75}, "note": "To within 0.15 Å, its saddle is also that of hop 9, and they share its rate in the diffusion."}, {"hop": 11, "from form": 13, "to form": 4, "moves": ["Si goes 2.0 Å, from off the sites to Si's site", "Si goes 1.36 Å"], "saddle, eV": {"r²SCAN": 0.92, "PBEsol": 0.84, "RPBE": 0.85}}, {"hop": 12, "from form": 1, "to form": 1, "moves": ["Si goes 2.38 Å, from off the sites to Si's site", "Si goes 2.38 Å, from Si's site to off the sites"], "saddle, eV": {"r²SCAN": 1.01, "PBEsol": 1.07, "RPBE": 0.98}}, {"hop": 13, "from form": 1, "to form": 13, "moves": ["Si goes 1.98 Å, from Si's site to off the sites"], "saddle, eV": {"r²SCAN": 1.01, "PBEsol": 0.94, "RPBE": 0.91}}, {"hop": 14, "from form": 14, "to form": 10, "moves": ["Si goes 1.69 Å, from off the sites to Si's site"], "saddle, eV": {"r²SCAN": 1.21, "PBEsol": 1.09, "RPBE": 1.07}}, {"hop": 15, "from form": 4, "to form": 8, "moves": ["Y goes 3.52 Å along about ⟨-212⟩, from Y's site to Y's site"], "saddle, eV": {"r²SCAN": 1.57, "PBEsol": 1.65, "RPBE": 1.5}, "r²SCAN Vineyard prefactor from form 1, THz": 15.0}, {"hop": 16, "from form": 1, "to form": 7, "moves": ["Y goes 3.49 Å along about ⟨2-12⟩, from Y's site to Y's site"], "saddle, eV": {"r²SCAN": 1.58, "PBEsol": 1.6, "RPBE": 1.5}, "r²SCAN Vineyard prefactor from form 1, THz": 6.1}, {"hop": 17, "from form": 4, "to form": 9, "moves": ["Y goes 3.22 Å along about ⟨01-2⟩, from Y's site to Y's site"], "saddle, eV": {"r²SCAN": 1.65, "PBEsol": 1.72, "RPBE": 1.59}, "r²SCAN Vineyard prefactor from form 1, THz": 9.1}, {"hop": 18, "from form": 12, "to form": 9, "moves": ["Y goes 3.12 Å along about ⟨012⟩, from Y's site to Y's site", "Si goes 1.62 Å, from off the sites to Si's site"], "saddle, eV": {"r²SCAN": 1.71, "PBEsol": 1.78, "RPBE": 1.65}, "r²SCAN Vineyard prefactor from form 1, THz": 7.8}, {"hop": 19, "from form": 13, "to form": 14, "moves": ["Y goes 2.96 Å along about ⟨012⟩, from Y's site to Y's site"], "saddle, eV": {"r²SCAN": 1.74, "PBEsol": 1.67, "RPBE": 1.64}, "r²SCAN Vineyard prefactor from form 1, THz": 23.0}], "directions": {"along a": {"the hops in one period of r²SCAN's route, each in some orientation and sense": [15, 4, 4, 15, 15, 4, 4, 15], "limiting hop": {"r²SCAN": 15, "PBEsol": 16, "RPBE": 15}, "migration barrier, eV": {"r²SCAN": 1.57, "PBEsol": 1.6, "RPBE": 1.5, "spread": "0.10 eV, or 6% of their mean size"}, "form 1 isn't on this route, whose barrier from its own lowest form is, in eV": {"r²SCAN": 1.45, "PBEsol": 1.49, "RPBE": 1.38}, "activation energy, with its formation, eV": {"r²SCAN": 6.11, "PBEsol": 6.1, "RPBE": 5.66, "spread": "0.45 eV, or 8% of their mean size"}, "r²SCAN migration volume": 5.0, "rates": {"r²SCAN unstable mode, i THz": 1.5, "r²SCAN Vineyard prefactor from form 1, in the fixed cell, THz": 15.0, "prefactor with thermal expansion, as used, THz": 42.0, "prefactor in a method with another limiting hop or lowest form, from r²SCAN's vibrations of those, with thermal expansion, as used, THz": {"PBEsol": 15.0}, "log10 of the passages over one such saddle each way, per second, over the number of defects in the lowest form": {"100 °C": {"r²SCAN": -7.5, "PBEsol": -8.4, "RPBE": -6.6, "spread": 1.8}, "300 °C": {"r²SCAN": -0.1, "PBEsol": -0.9, "RPBE": 0.5, "spread": 1.4}, "400 °C": {"r²SCAN": 1.9, "PBEsol": 1.2, "RPBE": 2.4, "spread": 1.2}}}, "log10 of the defect's own diffusion coefficient at 300 °C, in cm²/s": {"r²SCAN": -16.2, "PBEsol": -16.6, "RPBE": -15.5}, "limiting saddle, in r²SCAN": {"moving atoms": [{"element": "Y", "off the straight line": 0.61, "neighbours": {"Si": "1 at 2.67, 1 at 2.83, 1 at 2.89, 1 at 3.08, 1 at 3.35", "Y": "1 at 3.25"}, "Bader charge": 1.58, "Bader volume": 19.2}], "structure": {"elements, in order": "Si49Y46", "positions": [[-10.7519, -9.9009, 10.6136], [-10.7218, -11.4115, 8.625], [-6.4451, -9.7532, 6.7591], [-6.4313, -11.3383, 4.827], [-6.4683, -9.7926, 10.598], [-6.4325, -11.3466, 8.6711], [-4.2769, -4.4961, 6.6982], [-4.2732, -6.0472, 4.7856], [-4.2521, -4.5068, 10.5512], [-4.276, -6.0883, 8.6314], [-4.2812, -15.0567, 6.7448], [-4.2689, -16.6552, 4.8227], [-4.2907, -15.0648, 10.5902], [-4.2371, -16.6408, 8.6967], [-2.2203, -9.9543, 2.9204], [-2.2072, -11.4223, 0.9888], [-2.1569, -9.7637, 6.7026], [-2.1685, -11.4099, 4.8387], [-2.1385, -9.7868, 10.5587], [-2.1434, -11.3777, 8.6422], [0.0802, -4.422, 2.8951], [0.2593, -5.7289, 0.9134], [-8.5527, -15.0533, 6.7086], [-0.0037, -6.0912, 4.7289], [-8.5719, -15.0432, 10.5654], [-8.5566, -16.6395, 8.6367], [-6.4316, -9.7487, 2.8942], [-6.4415, -11.3326, 0.961], [-0.0069, -15.0367, 2.8939], [0.0132, -16.6382, 0.9635], [-8.5463, -4.4865, 6.7296], [-0.001, -16.6429, 4.8241], [-8.4766, -4.3607, 10.4995], [-8.5695, -5.9952, 8.6786], [2.097, -9.7765, 2.8463], [2.1665, -11.3562, 0.9667], [2.1317, -9.7636, 6.6933], [2.1472, -11.3408, 4.7766], [-15.0159, -9.7643, 10.5323], [-6.4303, -0.7931, 8.6138], [-4.2577, -15.0729, 2.8989], [-4.2576, -16.6616, 0.9583], [-4.3037, -4.4903, 2.8807], [-4.1443, -6.0675, 1.0025], [-2.1316, -20.3455, 2.8881], [6.4499, -11.3833, 0.9623], [-10.7081, -9.8193, 6.7183], [-10.7022, -11.3876, 4.7986], [-10.9773, -7.5549, 10.2335], [-10.6969, -14.3683, 8.6368], [-6.4382, -6.7643, 6.7455], [-6.4012, -14.361, 4.8215], [-4.3028, -1.5045, 10.5512], [-6.4318, -14.3552, 8.6651], [-4.2867, -1.501, 6.6967], [-4.2889, -9.058, 4.7969], [-4.2844, -9.086, 8.663], [-4.3008, -12.0552, 6.7484], [-4.2786, -19.6513, 4.7872], [-4.2747, -12.0754, 10.5788], [-12.8578, -9.1087, 8.634], [2.1808, -6.7776, -0.9522], [-2.1367, -14.3778, 0.963], [-2.131, -6.7675, 6.7092], [-2.1411, -14.3745, 4.8263], [-10.6933, -17.3371, 10.5557], [-2.1384, -14.3936, 8.6693], [-8.5537, -12.0395, 2.8953], [-1.5299, -7.6316, 1.4673], [-8.5617, -12.0612, 6.7232], [-0.0312, -9.0759, 4.7812], [-8.5813, -11.9925, 10.6104], [-0.0089, -9.08, 8.6222], [-6.4369, -6.7589, 2.8722], [2.2527, -3.7208, 0.9584], [-0.012, -11.9974, 2.8548], [-0.0003, -19.6406, 0.9597], [0.003, -12.0517, 6.7219], [-8.5736, -9.0758, 4.8183], [-8.5561, -1.4647, 10.5438], [-8.6559, -9.0339, 8.7328], [2.1822, -6.7757, 2.8606], [2.1379, -14.3534, 0.97], [-6.4031, -17.3334, 6.7438], [-6.4343, -3.7843, 4.7917], [-6.4282, -17.3307, 10.5728], [-6.3694, -3.7714, 8.6151], [-4.3207, -12.0744, 2.9006], [4.3325, -9.098, 0.9628], [4.3024, -12.0766, 2.872], [-4.3728, -9.1087, 0.8963], [-2.1253, -17.338, 2.8876], [-2.0954, -3.9, 0.9415], [-2.1321, -17.3462, 6.8036], [-2.1245, -3.8761, 4.7485]]}}}, "along b": {"the hops in one period of r²SCAN's route, each in some orientation and sense": [17, 7, 9, 7, 17, 15, 4, 4, 15], "limiting hop": {"r²SCAN": 17, "PBEsol": 19, "RPBE": 17}, "migration barrier, eV": {"r²SCAN": 1.65, "PBEsol": 1.67, "RPBE": 1.59, "spread": "0.08 eV, or 5% of their mean size"}, "form 1 isn't on this route, whose barrier from its own lowest form is, in eV": {"r²SCAN": 1.54, "PBEsol": 1.57, "RPBE": 1.47}, "activation energy, with its formation, eV": {"r²SCAN": 6.2, "PBEsol": 6.17, "RPBE": 5.76, "spread": "0.44 eV, or 7% of their mean size"}, "r²SCAN migration volume": 6.8, "rates": {"r²SCAN unstable mode, i THz": 2.9, "r²SCAN Vineyard prefactor from form 1, in the fixed cell, THz": 9.1, "prefactor with thermal expansion, as used, THz": 38.0, "prefactor in a method with another limiting hop or lowest form, from r²SCAN's vibrations of those, with thermal expansion, as used, THz": {"PBEsol": 36.0}, "log10 of the passages over one such saddle each way, per second, over the number of defects in the lowest form": {"100 °C": {"r²SCAN": -8.8, "PBEsol": -9.0, "RPBE": -7.9, "spread": 1.1}, "300 °C": {"r²SCAN": -1.0, "PBEsol": -1.1, "RPBE": -0.4, "spread": 0.7}, "400 °C": {"r²SCAN": 1.2, "PBEsol": 1.1, "RPBE": 1.7, "spread": 0.6}}}, "log10 of the defect's own diffusion coefficient at 300 °C, in cm²/s": {"r²SCAN": -16.4, "PBEsol": -16.4, "RPBE": -15.7}, "limiting saddle, in r²SCAN": {"moving atoms": [{"element": "Y", "off the straight line": 0.51, "neighbours": {"Si": "2 at 2.69, 2 at 2.96, 1 at 3.18"}, "Bader charge": 1.65, "Bader volume": 18.4}], "structure": {"elements, in order": "Si49Y46", "positions": [[-10.7125, -9.9815, 10.5599], [-10.7125, -11.4015, 8.5944], [-6.4263, -9.7466, 6.7234], [-6.4226, -11.3261, 4.7891], [-6.4335, -9.7656, 10.5561], [-6.4197, -11.3536, 8.6435], [-4.2933, -4.4784, 6.6699], [-4.315, -6.0346, 4.7499], [-4.2319, -4.4885, 10.5321], [-4.2502, -6.0735, 8.5842], [-4.2789, -15.0294, 6.7963], [-4.2399, -16.6284, 4.8809], [-4.3279, -15.1027, 10.6469], [-4.32, -16.5948, 8.7153], [-2.1425, -9.7722, 2.839], [-2.1425, -11.3937, 0.9864], [-2.1425, -9.7302, 6.6853], [-2.1425, -11.3278, 4.8039], [-2.1425, -9.783, 10.5531], [-2.1424, -11.4208, 8.681], [0.1185, -4.4743, 2.8591], [0.4589, -6.0136, 0.9592], [-8.5616, -15.0407, 6.6699], [0.0301, -6.0346, 4.75], [-8.6231, -15.0509, 10.532], [-8.6047, -16.6359, 8.5842], [-6.4162, -9.7448, 2.8645], [-6.4195, -11.3267, 0.9564], [-0.056, -15.0269, 2.9228], [-0.0782, -16.6383, 0.9658], [-8.576, -4.467, 6.7962], [-0.045, -16.6284, 4.8809], [-8.5269, -4.5404, 10.6469], [-8.5349, -6.0323, 8.7153], [2.1313, -9.7448, 2.8645], [2.1346, -11.3267, 0.9563], [2.1414, -9.7466, 6.7234], [2.1377, -11.3261, 4.7891], [-14.9914, -9.7656, 10.5561], [-6.4352, -0.7912, 8.6434], [-4.2289, -15.0269, 2.9228], [-4.2068, -16.6383, 0.9658], [-4.4034, -4.4743, 2.859], [-4.7438, -6.0135, 0.9592], [-2.1425, -20.3263, 2.888], [6.4275, -11.2804, 0.9619], [-10.7124, -9.7868, 6.7232], [-10.7125, -11.4035, 4.7637], [-10.7125, -7.6456, 10.482], [-10.7125, -14.3586, 8.5845], [-6.4416, -6.7569, 6.7442], [-6.3856, -14.3359, 4.8102], [-4.2888, -1.5024, 10.55], [-6.4653, -14.342, 8.6512], [-4.2965, -1.484, 6.6907], [-4.2765, -9.038, 4.777], [-4.2644, -9.0928, 8.6267], [-4.2782, -12.028, 6.7306], [-4.2709, -19.6408, 4.8157], [-4.2836, -12.085, 10.5895], [-12.8073, -9.0623, 8.6871], [2.2935, -6.7814, -1.0052], [-2.1425, -14.3579, 0.9619], [-2.1425, -6.758, 6.6604], [-2.1425, -14.337, 4.8722], [-10.7125, -17.3334, 10.5206], [-2.1424, -14.4578, 8.7995], [-8.562, -12.0578, 2.8626], [-0.0573, -8.9899, 0.8877], [-8.5584, -12.0464, 6.6907], [-0.0084, -9.038, 4.7769], [-8.5661, -12.0647, 10.55], [-0.0205, -9.0928, 8.6267], [-6.566, -6.7695, 2.9221], [2.3052, -3.7524, 0.9655], [-0.0126, -12.016, 2.8878], [-0.0202, -19.6367, 0.9566], [-0.0067, -12.028, 6.7306], [-8.584, -9.0784, 4.8157], [-8.5713, -1.5227, 10.5895], [-8.6176, -9.0623, 8.6871], [2.2811, -6.7695, 2.9221], [1.9799, -14.3147, 0.9655], [-6.4133, -17.3193, 6.7443], [-6.4693, -3.7735, 4.8102], [-6.5785, -17.3438, 10.5169], [-6.3896, -3.7796, 8.6512], [-4.2724, -12.016, 2.8879], [4.3053, -9.0744, 0.9566], [4.2771, -12.0578, 2.8626], [-4.2276, -8.99, 0.8877], [-2.1425, -17.3217, 2.9318], [-2.1425, -5.9284, 1.631], [-2.1425, -17.3408, 6.847], [-2.1424, -3.8603, 4.7027]]}}}, "along c": {"the hops in one period of r²SCAN's route, each in some orientation and sense": [15, 4, 4, 15, 3, 3, 15, 4, 4, 15, 3, 3], "limiting hop": {"r²SCAN": 15, "PBEsol": 16, "RPBE": 15}, "energies and rates": "the same as along a", "log10 of the defect's own diffusion coefficient at 300 °C, in cm²/s": {"r²SCAN": -16.3, "PBEsol": -16.6, "RPBE": -15.6}}}, "for reference, copper's vacancy, calculated alike": {"migration barrier, eV": {"r²SCAN": 0.81, "PBEsol": 0.82, "RPBE": 0.69}, "activation energy, with its formation, eV": {"r²SCAN": 1.96, "PBEsol": 2.07, "RPBE": 1.68}}, "doubts": ["Some of these results are doubtful; see the notes after them."], "notes_on_the_results": {"doubts": ["The potential's search left paths untried or unsettled that might be lower."]}, "run_times": ["r²SCAN relaxation of the crystal, and its stresses in each functional, in our DFT code (4 atoms): 77 s on 16 vCPUs (AMD EPYC).", "r²SCAN relaxation in our DFT code (96 atoms): 11 s on 16 vCPUs (Intel Xeon).", "r²SCAN single point, with a search for lower electronic states, in our DFT code (96 atoms): 1,025 s on 16 vCPUs (AMD EPYC).", "PBEsol single point, with a search for lower electronic states, in our DFT code (96 atoms): 117 s on 16 vCPUs (AMD EPYC).", "RPBE single point, with a search for lower electronic states, in our DFT code (96 atoms): 107 s on 16 vCPUs (AMD EPYC).", "r²SCAN vibrations in our DFT code, 7 runs (95 to 96 atoms): 10 to 428 s each on one H200.", "search for forms and paths on a learned potential (95 atoms): 5,948 s on 16 vCPUs (AMD EPYC).", "r²SCAN single points on proposed structures in our DFT code, 8 runs (95 atoms): 11 to 17 s each on one H200.", "r²SCAN relaxation in our DFT code, 22 runs (95 atoms): 7 to 19 s each on one H200.", "r²SCAN climbing-image elastic band in our DFT code, 29 runs (95 atoms): 15 to 30 s each on one H200.", "r²SCAN single point, with a search for lower electronic states, in our DFT code, 33 runs (95 atoms): 17 to 39 s each on one H200.", "PBEsol single point, with a search for lower electronic states, in our DFT code, 33 runs (95 atoms): 10 to 20 s each on one H200.", "RPBE single point, with a search for lower electronic states, in our DFT code, 33 runs (95 atoms): 11 to 21 s each on one H200."]}